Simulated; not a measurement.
{"material": "Pm-3m TiRu(110) on Fd-3m La₂Zr₂O₇(110)", "family": "metals on semiconductors and insulators", "design": {"substrate": "La2Zr2O7", "film": "TiRu", "fit": 1}, "method": "One abrupt interface between two stoichiometric slabs in vacuum, at 0 K, with the film strained to the substrate. Indices are on the axes of each space group's standard setting. Each crystal was relaxed beforehand in r²SCAN+rVV10 in VASP. The learned potential PET-MAD ranked its faces and endings, and with D3 chose the arrangement, and but for magnetic metals and some other magnets set the film's thinning and inner displacements and each slab's far face, which DFT holds as they are. r²SCAN+rVV10 in our DFT code (PAW, 480 eV, dipole correction) relaxed up to 6 Å on each side of the interface, and the same atoms of each slab alone, for up to three pairs of endings. The values are those of the pair with the highest work of separation less the cost of its two cuts, which is the potential's less what the bare slabs gain in DFT. Band edges are those of the unstrained bulk crystals in HSE06, plus any spin–orbit shift from r²SCAN in VASP, lined up by the atoms' potentials in each slab's middle, and followed to the interface along any field there.", "check_against_measurements": {"summary": "The barriers were compared with published measurements on 249 pairs, whatever face was measured and with a pair's two barriers related by its measured gap, and were 0.45 eV off for electrons and 0.53 for holes (root mean square), with the largest misses on wide gaps. Their differences between two substrates under one metal beat predicting none, though for electrons only narrowly without the gaps of over 5 eV, but those between two metals on one substrate didn't: they were 0.44 eV off against 0.38, though 70% of those measured at 0.2 eV or more had the right sign. The works were compared with those of 62 pairs, mostly from liquid drops on ceramics or glass and then raised by 28% (the median by which the solid metals' calculated surface energies exceed their liquids' measured surface tensions), and were 0.76 J/m² too high on average, most of all on nitrides, SiC and diamond, and their differences were worse than predicting none (1.04 against 0.54 J/m²). The dipole is unchecked. Where two metals' barriers were calculated to differ by 0.65 eV or more, the measured difference was typically a third of that, so a ranking of metals is the calculation's, and may not hold in real contacts. The 25 electron barriers that were calculated at 0.6 eV or less, with 1.5 eV or more for holes, were 0.5 eV too low on average. About a fifth of the library was added after this comparison: most of its magnets, ordered alloys and semimetals, every crystal of over 24 atoms, and those with Pr, Nd or a noble gas. Eleven electron barriers with those metals, seven of them Cr's, were then 0.77 eV off, or 0.43 without Cr on BN, which was 2.2 eV too low. Three more were stopped unfinished.", "properties": {"electron barrier": {"bar": "missed, with an error in a change of substrate of 0.63 eV, against a bar of 0.40 and 1.31 for predicting no change", "least_change_taken_as_resolved": "0.65 eV"}, "hole barrier": {"bar": "missed, with an error in a change of substrate of 0.80 eV, against a bar of 0.40 and 1.71 for predicting no change", "least_change_taken_as_resolved": "0.8 eV"}}, "failed": {"a barrier's change between two metals on one substrate": "an error of 0.44 eV, against a bar of 0.40 and 0.38 for predicting no change", "work of separation": "an error in a change of 1.04 J/m², against a bar of 0.45 and 0.54 for predicting no change"}}, "known_limit": "Against measurements of liquid metals on crystals with a gap, this method's works of separation did worse than predicting no change. They are those of ideal, clean faces, and can be many times the measured ones, above all on diamond, SiC and nitrides. Our DFT code often warns that a k-mesh, which is shifted off Γ, lacks the crystal's symmetry. For 107 bulk crystals with that warning, the HSE06 gaps were within 0.1 eV of VASP's. Its effect on the slabs is untested.", "warnings": ["Nothing tests how far the two crystals would react in time, or whether this interface could be grown. Other faces, endings or oxygen contents can give very different values."], "caution": "Some of these results are doubtful; see the notes after them.", "substrate": {"formula": "La2Zr2O7", "space_group": "Fd-3m", "lattice_lengths_A": [10.784, 10.784, 10.784], "face": "(110)", "cells_in_the_ending": 1, "outer_planes_before_relaxing": "O₂, LaZr at 0.3 Å, O₂ at 0.7 Å, La₂Zr₂O₆ at 2.2 Å (the cut goes through a plane of O₄, and leaves it partly filled, with O₂)", "on_the_relaxed_bare_face": "each element's outermost atom lies at a depth of 0.0 Å for O, 0.2 Å for La and 0.3 Å for Zr", "hse06_gap_eV": 5.55, "r2scan_rvv10_gap_without_spin_orbit_coupling_eV": 4.49, "spin_orbit_coupling_included": true, "bare_ionisation_energy_eV": 6.65, "bare_electron_affinity_eV": 1.1}, "film": {"formula": "TiRu", "space_group": "Pm-3m", "lattice_lengths_A": [3.064, 3.064, 3.064], "face": "(110)", "cells_in_the_ending": 1, "outer_planes_before_relaxing": "TiRu, TiRu at 2.2 Å", "on_the_relaxed_bare_face": "each element's outermost atom lies at a depth of 0.0 Å for Ti and 0.1 Å for Ru", "note": "The lattice lengths are the unstrained crystal's, and the bare levels the strained film's.", "bare_work_function_eV": 4.54}, "fit": "6 cells of TiRu(110) on 1 of La₂Zr₂O₇(110), with [1-12] along [1-10], in 82.2 Å² and 182 atoms; the film is strained by +1.6% and +1.6% in the plane and −1.1% along its normal", "values": {"electron_barrier_eV": 1.5, "hole_barrier_eV": 4.05, "work_of_separation_J_per_m2": 1.29, "shortest_distance_across_A": 1.99, "interface_dipole_eV": 1.94}, "standard_errors": {}, "definitions": {"electron_barrier_eV": "The substrate's conduction edge less the Fermi level.", "hole_barrier_eV": "The Fermi level less the substrate's valence edge.", "work_of_separation_J_per_m2": "The energy to part the interface into two relaxed slabs, with the film still strained.", "shortest_distance_across_A": "The shortest distance between an atom of the substrate and one of the film.", "interface_dipole_eV": "How far joining raises the film's levels against the substrate's, from where a common vacuum level puts them."}, "search": ["the learned potential PET-MAD, with D3's dispersion, relaxed 32 placings, and has a work of separation of 1.41 J/m² for this one", "La₂Zr₂O₇ ends, before relaxing and in one cell of its face, in O₂, LaZr at 0.3 Å, O₂ at 0.7 Å, La₂Zr₂O₆ at 2.2 Å (the cut goes through a plane of O₄, and leaves it partly filled, with O₂)", "TiRu ends, before relaxing and in one cell of its face, in TiRu, TiRu at 2.2 Å"], "other_endings": [], "bonding": "shortest distance across 1.99 Å (Ti–O, the film's atom first); contacts within 1.17 times their covalent radii and 0.7 Å of both atoms' shortest: Ti–O 6.1 per nm² at 1.99–2.34 Å, Ru–O 2.4 per nm² at 2.24 Å, Ru–La 1.2 per nm² at 2.48 Å, Ti–Zr 1.2 per nm² at 2.76 Å, Ru–Zr 1.2 per nm² at 2.93 Å, Ti–La 1.2 per nm² at 4.08 Å", "structure": {"cell_A": [[7.625, 0.0, 0.0], [0.0, 10.784, 0.0], [0.0, 0.0, 46.08]], "symbols": "O O La Zr O O La La Zr Zr O O O O O O O O O O La La Zr Zr O O O O La La Zr Zr O O O O O O O O O O La La Zr Zr O O O O La La Zr Zr O O O O O O O O O O La La Zr Zr O O O O La La Zr Zr O O O O O O O O O O La La Zr Zr O O O O La La Zr Zr O O O O O O O O La Zr O O Ti Ru Ti Ru Ti Ru Ti Ru Ti Ru Ti Ru Ti Ru Ti Ru Ti Ru Ti Ru Ti Ru Ti Ru Ti Ru Ti Ru Ti Ru Ti Ru Ti Ru Ti Ru Ti Ru Ti Ru Ti Ru Ti Ru Ti Ru Ti Ru Ti Ru Ti Ru Ti Ru Ti Ru Ti Ru Ti Ru Ti Ru Ti Ru Ti Ru Ti Ru Ti Ru Ti Ru", "substrate_atoms": 110, "positions_from_the_learned_potential_A": [[5.93, 8.13, 7.11], [1.7, 8.14, 7.11], [3.81, 9.62, 7.34], [7.62, 9.26, 7.43], [1.49, 0.01, 7.66], [6.13, 0.01, 7.66], [1.93, 6.74, 9.11], [5.7, 6.74, 9.11], [1.81, 1.2, 9.28], [5.82, 1.2, 9.28], [3.81, 8.34, 9.15], [0.0, 5.55, 9.26], [0.0, 2.13, 9.2], [3.81, 0.68, 8.98], [0.0, 8.57, 9.27], [3.81, 5.23, 9.19], [1.6, 10.75, 10.8], [2.25, 2.71, 10.65], [5.37, 2.71, 10.65], [6.03, 10.75, 10.8], [7.62, 4.05, 10.95], [3.81, 9.31, 11.19], [7.62, 9.36, 11.18], [3.81, 4.12, 10.96], [6.03, 8.11, 11.44], [5.38, 5.39, 11.47], [2.24, 5.39, 11.46], [1.6, 8.11, 11.44], [5.72, 1.35, 13.0], [1.91, 1.35, 13.0], [5.72, 6.74, 13.0], [1.91, 6.74, 13.0], [0.0, 2.7, 13.0], [3.81, 0.0, 13.0], [3.81, 7.63, 13.0], [0.0, 5.85, 13.0], [3.81, 3.16, 13.0], [0.0, 10.32, 13.0], [5.39, 5.39, 14.58], [6.05, 8.09, 14.58], [1.58, 8.09, 14.58], [2.23, 5.39, 14.58], [3.81, 9.44, 14.9], [0.0, 4.04, 14.9], [3.81, 4.04, 14.9], [0.0, 9.44, 14.9], [2.23, 2.7, 15.23], [1.58, 0.0, 15.23], [6.05, 0.0, 15.23], [5.39, 2.7, 15.23], [1.91, 6.74, 16.81], [5.72, 6.74, 16.81], [1.91, 1.35, 16.81], [5.72, 1.35, 16.81], [3.81, 8.09, 16.81], [0.0, 5.39, 16.81], [0.0, 2.23, 16.81], [3.81, 0.46, 16.81], [0.0, 8.55, 16.81], [3.81, 4.93, 16.81], [1.58, 0.0, 18.39], [2.23, 2.7, 18.39], [5.39, 2.7, 18.39], [6.05, 0.0, 18.39], [0.0, 4.04, 18.72], [3.81, 9.44, 18.72], [0.0, 9.44, 18.72], [3.81, 4.04, 18.72], [6.05, 8.09, 19.04], [5.39, 5.39, 19.04], [2.23, 5.39, 19.04], [1.58, 8.09, 19.04], [5.72, 1.35, 20.62], [1.91, 1.35, 20.62], [5.72, 6.74, 20.62], [1.91, 6.74, 20.62], [0.0, 2.7, 20.62], [3.81, 0.0, 20.62], [3.81, 7.63, 20.62], [0.0, 5.85, 20.62], [3.81, 3.16, 20.62], [0.0, 10.32, 20.62], [5.33, 5.4, 22.14], [6.1, 8.21, 22.05], [1.61, 8.16, 22.16], [2.23, 5.43, 22.2], [3.92, 9.21, 22.42], [7.53, 4.16, 22.56], [3.8, 4.11, 22.58], [0.02, 9.41, 22.5], [2.14, 2.76, 22.88], [1.59, 0.03, 23.04], [6.0, 0.04, 22.91], [5.39, 2.74, 22.85], [1.94, 6.62, 24.4], [5.57, 6.35, 25.1], [1.77, 1.48, 24.38], [5.75, 1.42, 24.35], [3.89, 8.1, 24.44], [7.54, 5.52, 24.37], [7.55, 2.3, 24.5], [3.75, 1.27, 24.91], [0.13, 8.42, 24.43], [3.77, 5.01, 24.44], [1.35, 0.08, 26.01], [5.99, 10.65, 25.68], [3.74, 9.84, 26.09], [7.51, 9.45, 26.08], [5.63, 8.12, 26.93], [2.32, 7.19, 26.93], [5.11, 5.76, 38.97], [5.11, 8.45, 38.82], [3.84, 7.56, 36.89], [6.38, 6.66, 36.82], [5.1, 5.76, 34.69], [5.1, 8.45, 34.67], [3.83, 7.53, 32.58], [6.38, 6.64, 32.56], [5.13, 5.72, 30.36], [5.09, 8.42, 30.45], [3.83, 7.41, 28.21], [6.47, 6.61, 28.32], [5.11, 0.37, 38.97], [5.11, 3.06, 38.82], [3.84, 2.17, 36.89], [6.38, 1.26, 36.82], [5.1, 0.36, 34.69], [5.1, 3.06, 34.67], [3.81, 2.18, 32.57], [6.37, 1.27, 32.57], [5.1, 0.43, 30.47], [5.11, 3.06, 30.4], [3.84, 2.22, 28.27], [6.35, 1.19, 28.41], [0.02, 7.56, 38.97], [0.02, 10.25, 38.82], [6.38, 9.35, 36.89], [1.29, 8.45, 36.82], [0.02, 7.55, 34.69], [0.02, 10.25, 34.67], [6.38, 9.35, 32.57], [1.3, 8.44, 32.57], [0.05, 7.51, 30.4], [0.03, 10.25, 30.46], [6.22, 9.29, 28.53], [1.21, 8.51, 28.39], [0.02, 2.16, 38.97], [0.02, 4.86, 38.82], [6.38, 3.96, 36.89], [1.29, 3.06, 36.82], [0.02, 2.16, 34.69], [0.02, 4.86, 34.67], [6.38, 3.96, 32.56], [1.28, 3.07, 32.56], [0.02, 2.15, 30.34], [0.02, 4.86, 30.38], [6.47, 3.95, 28.22], [1.36, 3.07, 28.38], [2.57, 9.35, 38.97], [2.57, 1.26, 38.82], [1.29, 0.37, 36.89], [3.84, 10.25, 36.82], [2.56, 9.35, 34.69], [2.56, 1.26, 34.67], [1.28, 0.38, 32.57], [3.82, 10.25, 32.57], [2.53, 9.35, 30.43], [2.55, 1.3, 30.43], [1.25, 0.44, 28.11], [3.74, 10.31, 28.54], [2.57, 3.96, 38.97], [2.57, 6.65, 38.82], [1.29, 5.76, 36.89], [3.84, 4.86, 36.82], [2.56, 3.96, 34.69], [2.56, 6.65, 34.67], [1.29, 5.74, 32.57], [3.83, 4.86, 32.56], [2.54, 3.97, 30.35], [2.57, 6.64, 30.37], [1.35, 5.83, 28.12], [3.98, 4.82, 28.38]], "relaxed_positions_A": [[5.93, 8.13, 7.11], [1.7, 8.14, 7.11], [3.81, 9.62, 7.34], [7.62, 9.26, 7.43], [1.49, 0.01, 7.66], [6.13, 0.01, 7.66], [1.93, 6.74, 9.11], [5.7, 6.74, 9.11], [1.81, 1.2, 9.28], [5.82, 1.2, 9.28], [3.81, 8.34, 9.15], [0.0, 5.55, 9.26], [0.0, 2.13, 9.2], [3.81, 0.68, 8.98], [0.0, 8.57, 9.27], [3.81, 5.23, 9.19], [1.6, 10.75, 10.8], [2.25, 2.71, 10.65], [5.37, 2.71, 10.65], [6.03, 10.75, 10.8], [7.62, 4.05, 10.95], [3.81, 9.31, 11.19], [7.62, 9.36, 11.18], [3.81, 4.12, 10.96], [6.03, 8.11, 11.44], [5.38, 5.39, 11.47], [2.24, 5.39, 11.46], [1.6, 8.11, 11.44], [5.72, 1.35, 13.0], [1.91, 1.35, 13.0], [5.72, 6.74, 13.0], [1.91, 6.74, 13.0], [0.0, 2.7, 13.0], [3.81, 0.0, 13.0], [3.81, 7.63, 13.0], [0.0, 5.85, 13.0], [3.81, 3.16, 13.0], [0.0, 10.32, 13.0], [5.39, 5.39, 14.58], [6.05, 8.09, 14.58], [1.58, 8.09, 14.58], [2.23, 5.39, 14.58], [3.81, 9.44, 14.9], [0.0, 4.04, 14.9], [3.81, 4.04, 14.9], [0.0, 9.44, 14.9], [2.23, 2.7, 15.23], [1.58, 0.0, 15.23], [6.05, 0.0, 15.23], [5.39, 2.7, 15.23], [1.91, 6.74, 16.81], [5.72, 6.74, 16.81], [1.91, 1.35, 16.81], [5.72, 1.35, 16.81], [3.81, 8.09, 16.81], [0.0, 5.39, 16.81], [0.0, 2.23, 16.81], [3.81, 0.46, 16.81], [0.0, 8.55, 16.81], [3.81, 4.93, 16.81], [1.58, 0.0, 18.39], [2.23, 2.7, 18.39], [5.39, 2.7, 18.39], [6.05, 0.0, 18.39], [0.0, 4.04, 18.72], [3.81, 9.44, 18.72], [0.0, 9.44, 18.72], [3.81, 4.04, 18.72], [6.05, 8.09, 19.04], [5.39, 5.39, 19.04], [2.23, 5.39, 19.04], [1.58, 8.09, 19.04], [5.72, 1.35, 20.62], [1.91, 1.35, 20.62], [5.72, 6.74, 20.62], [1.91, 6.74, 20.62], [0.0, 2.7, 20.62], [3.81, 0.0, 20.62], [3.81, 7.63, 20.62], [0.0, 5.85, 20.62], [3.81, 3.16, 20.62], [0.0, 10.32, 20.62], [5.32, 5.39, 22.12], [6.1, 8.18, 22.09], [1.6, 8.16, 22.14], [2.22, 5.43, 22.22], [3.91, 9.22, 22.45], [7.53, 4.13, 22.57], [3.79, 4.1, 22.58], [0.01, 9.41, 22.5], [2.13, 2.75, 22.87], [1.59, 0.02, 23.03], [5.98, 0.06, 22.8], [5.38, 2.74, 22.81], [1.93, 6.58, 24.43], [5.57, 6.35, 25.07], [1.75, 1.47, 24.39], [5.72, 1.4, 24.31], [3.85, 8.09, 24.47], [7.52, 5.52, 24.35], [7.52, 2.27, 24.48], [3.74, 1.21, 24.87], [0.19, 8.41, 24.46], [3.79, 5.01, 24.44], [1.32, 0.07, 26.04], [5.92, 10.48, 25.43], [3.73, 9.83, 26.15], [7.45, 9.45, 26.07], [5.68, 8.15, 26.99], [2.31, 7.24, 27.02], [5.14, 5.78, 39.03], [5.14, 8.48, 38.87], [3.87, 7.58, 36.94], [6.41, 6.68, 36.88], [5.13, 5.78, 34.75], [5.14, 8.48, 34.73], [3.87, 7.56, 32.62], [6.41, 6.67, 32.63], [5.16, 5.76, 30.43], [5.12, 8.44, 30.53], [3.86, 7.39, 28.25], [6.52, 6.61, 28.38], [5.14, 0.39, 39.03], [5.14, 3.08, 38.87], [3.87, 2.19, 36.94], [6.41, 1.29, 36.88], [5.13, 0.39, 34.75], [5.14, 3.08, 34.73], [3.85, 2.21, 32.61], [6.41, 1.3, 32.63], [5.13, 0.45, 30.52], [5.15, 3.1, 30.48], [3.87, 2.24, 28.3], [6.36, 1.23, 28.48], [0.06, 7.58, 39.03], [0.06, 10.27, 38.87], [6.41, 9.38, 36.94], [1.33, 8.48, 36.88], [0.05, 7.58, 34.75], [0.05, 10.27, 34.73], [6.41, 9.37, 32.62], [1.33, 8.46, 32.63], [0.08, 7.53, 30.46], [0.05, 10.28, 30.54], [6.31, 9.34, 28.58], [1.23, 8.56, 28.48], [0.06, 2.19, 39.03], [0.06, 4.88, 38.87], [6.41, 3.99, 36.94], [1.33, 3.09, 36.88], [0.05, 2.19, 34.75], [0.05, 4.88, 34.73], [6.41, 3.98, 32.6], [1.32, 3.09, 32.62], [0.07, 2.17, 30.4], [0.06, 4.89, 30.46], [6.5, 3.98, 28.27], [1.37, 3.12, 28.44], [2.6, 9.38, 39.03], [2.6, 1.29, 38.87], [1.33, 0.39, 36.94], [3.87, 10.28, 36.88], [2.59, 9.38, 34.75], [2.59, 1.29, 34.73], [1.32, 0.4, 32.6], [3.86, 10.27, 32.64], [2.56, 9.36, 30.49], [2.58, 1.31, 30.5], [1.23, 0.45, 28.11], [3.76, 10.35, 28.58], [2.6, 3.99, 39.03], [2.6, 6.68, 38.87], [1.33, 5.78, 36.94], [3.87, 4.88, 36.88], [2.59, 3.98, 34.75], [2.59, 6.68, 34.73], [1.33, 5.76, 32.61], [3.87, 4.88, 32.62], [2.58, 3.99, 30.42], [2.62, 6.67, 30.45], [1.36, 5.84, 28.17], [4.0, 4.85, 28.44]], "largest_force_eV_per_A": 0.058}, "notes_on_the_results": {"warnings": ["La₂Zr₂O₇'s bare levels, and so the dipole, are those of its partly filled plane, and may be far from a real surface's. So may the line-up, where the crystals hardly bond.", "The crystals have begun to react or mix, and the values include that. These atoms have lost at least half of their shortest bonds to their own crystal, and are bonded to the other: 1 O of La₂Zr₂O₇ (from Zr to Ti)."]}, "run_times": ["structure search with the learned potential PET-MAD and D3 (182 atoms): 399 s on 16 vCPUs (AMD EPYC).", "r²SCAN+rVV10 potentials and edges of a bulk crystal in our DFT code (22 atoms): 9 s on 16 vCPUs (AMD EPYC).", "HSE06 band edges of a bulk crystal in our DFT code (22 atoms): 13 s on 60 vCPUs (AMD EPYC).", "r²SCAN+rVV10 relaxation of a slab in our DFT code, 3 runs (72 to 182 atoms): 43 to 1,097 s each on 16 vCPUs (Intel Xeon).", "r²SCAN+rVV10 single point of a slab in our DFT code (182 atoms): 371 s on 60 vCPUs (Intel Xeon).", "r²SCAN+rVV10 single point of a slab in our DFT code, 2 runs (72 to 110 atoms): 52 to 224 s each on 16 vCPUs (Intel Xeon)."]}